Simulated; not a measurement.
{"formula": "Pt3Sb2S2", "space_group": "I2_13", "property": "plasma frequency and Fermi velocity", "method": {"name": "r²SCAN", "program": "The DFT code and BoltzTraP2 26.3.1", "known_error": "In our tests on 28 metals, its plasma frequencies missed the measured ones by 13% in the median and were mostly too high, most of all in the magnets Fe and FeSn, at 1.7 and 2.6 times the measured."}, "notes": ["BoltzTraP2 interpolated the bands from 119 irreducible k-points. The sums over the Fermi surface are at 300 K, without spin–orbit coupling. The plasma frequency is Drude's, unscreened. All electrons are taken to have one mean free path λ, which isn't calculated. Correlations that make electrons heavier are left out."], "values": {"plasma_frequency_eV": 3.01, "rms_fermi_velocity_1e5_m_per_s": 5.99, "resistivity_times_mean_free_path_1e-16_ohm_m2": 35.0}, "structure": {"cell": {"a": 8.32}, "sites": [["Pt", "12b", 0.3014, 0, 0.25], ["Sb", "8a", 0.0152, 0.0152, 0.0152], ["S", "8a", 0.2785, 0.2785, 0.2785]], "relaxed_in": "r²SCAN", "starting_structure": "a guess, made by putting other elements into another crystal's structure, and relaxing or resizing it with learned potentials"}, "ground_state": {"method": "r²SCAN", "program": "dft", "energy_above_hull_meV_per_atom": 158, "magnetic_order": "none"}, "notes_on_the_results": {"notes": ["On their own k-mesh, these sums have 0.20 states per eV and atom at the Fermi level."]}, "run_times": {"this_property": ["r²SCAN single point with band energies (14 atoms, 6×6×6 k-mesh, bands at 23 k-points): 40 s on 4 vCPUs (Intel Xeon).", "r²SCAN single point with band energies, 4 runs (14 atoms, 6×6×6 k-mesh): from 10 s (bands at 45 k-points) to 83 s (bands at 320 k-points) on 16 vCPUs (Intel Xeon), summing to 3.0 min.", "BoltzTraP2, band interpolation and Boltzmann transport, 3 runs (14 atoms, 3 bands): from 4 s (119 irreducible k-points) to 7 s (45 irreducible k-points) on 4 vCPUs (Intel Xeon), summing to 16 s.", "Together these used 51 vCPU-minutes."]}}